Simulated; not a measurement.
{"formula": "CaY2IrO6", "space_group": "P2_1/c", "property": "magnetic ordering temperature, exchange couplings and magnons", "method": {"name": "r²SCAN fit to collinear orders' energies, with a classical Monte Carlo", "program": "The DFT code and UppASD 6.0.2", "known_error": "On insulators in our tests, it came within a quarter of the measured ordering temperature for 8 of 17, and was mostly too high."}, "notes": ["These values belong to the calculated collinear order, which may well not be the real one, and another order would have others.", "The couplings are from the energies of collinear orders, with the relaxed crystal held. 17 runs were made, in cells of up to 40 atoms. The k-meshes have 36 to 72 points.", "The Curie–Weiss temperature is much rougher than an ordering temperature, and can have the wrong sign where couplings compete.", "A coupling's neighbours are the number of such pairs that an atom of its first site has, on average.", "With the same couplings, quantum spins S would have mean-field and Curie–Weiss temperatures (S + 1)/S times as large as these classical ones.", "The values leave out spin–orbit coupling.", "The remaining notes are on the crystal's structure and ground state.", "The ground state's band edges weren't searched for again with spin–orbit coupling, so its gap with that may be too wide. The ground state's two gaps alone don't show whether spin–orbit coupling has inverted the bands.", "With spin–orbit coupling a gap in r²SCAN is usually too narrow, unless the bands are inverted, so it needn't be nearer the real one than the gap without.", "The magnetic orders were compared without spin–orbit coupling, which is strong on Ir, and can change which is lowest.", "r²SCAN can choose the wrong magnetic order, or give one to a crystal that really has none."], "caution": "Some of these results are doubtful; see the notes after them.", "values": {"neel_temperature_K": 1.9, "mean_field_temperature_K": 6.0, "curie_weiss_temperature_K": -4.1, "model_keeps_the_order": true, "magnon_bandwidth_meV": 4.4, "fastest_magnon_speed_km_per_s": 2.4, "mean_spins_with_what_they_induce_μB": {"Ir": 1.0}, "chief_couplings": [{"pair": "Ir–Ir", "distance_Å": 5.46, "neighbours": 2, "spins": "opposed", "J_meV": -0.32}, {"pair": "Ir–Ir", "distance_Å": 5.62, "neighbours": 4, "spins": "half opposed", "J_meV": 0.14}, {"pair": "Ir–Ir", "distance_Å": 5.65, "neighbours": 4, "spins": "half opposed", "J_meV": 0.14}, {"pair": "Ir–Ir", "distance_Å": 5.81, "neighbours": 2, "spins": "opposed", "J_meV": -0.61}, {"pair": "Ir–Ir", "distance_Å": 7.97, "neighbours": 2, "spins": "parallel", "J_meV": -0.15}]}, "structure": {"cell": {"a": 5.459, "b": 5.807, "c": 9.692, "beta": 124.71}, "sites": [["Y", "4e", 0.2271, 0.0668, 0.7453], ["Ca", "2a", 0, 0, 0], ["Ir", "2d", 0.5, 0, 0.5], ["O", "4e", 0.1382, 0.1735, 0.4419], ["O", "4e", 0.259, 0.7077, 0.4232], ["O", "4e", 0.4094, 0.0745, 0.2667]], "relaxed_in": "r²SCAN", "starting_structure": "a guess, made by putting other elements into a known structure and scaling its cell"}, "ground_state": {"method": "r²SCAN", "program": "dft", "energy_above_hull_meV_per_atom": 95, "magnetic_order": "antiferromagnetic", "kind_of_order_is_decided_in_this_method": false}, "notes_on_the_results": {"notes": ["They are fitted to E = −Σ J e·e over pairs of unit vectors, so a positive J favours parallel spins. There are 6 couplings, out to 8.0 Å, which take in those of longer bonds. Of the couplings, 1 is too small to tell from none, and taken as none. The fit has no separate term for one bond within that reach, at 7.97 Å, so its coupling is either missing or taken in by others. The fit misses the energies by 0.04 meV per spin, where those energies span 2.4 meV per spin. So large a misfit could hide weak couplings that matter, so the results are rough.", "All of one atom's couplings add up to: Ir +1.55 meV. In such a sum each counts as positive where it favours this order. In the model, parallel spins lie 1.3 meV per spin above this order, with the structure held.", "In the model this order is stable against every small turn, so no spiral, canting or other order lies lower.", "In one direction its order has next to no stiffness, since its layers or chains are hardly coupled or since couplings cancel, and a lone layer or chain of such spins never quite orders. So the Monte Carlo's figure is only an estimate: the temperature at which the order spreads across the finite sample that was simulated, or across one of its layers. Whether and where the real crystal orders would depend on its anisotropy and on quantum fluctuations, which are left out. Couplings that oppose this order cancel 35% of those that favour it. The Monte Carlo's figure is sensitive to errors in that share.", "The magnons are from linear spin-wave theory without anisotropy. The lowest branch's long waves travel at up to 1.9 km/s. Another branch, with little or no gap, reaches 2.4 km/s, by the same theory in our own scripts. The second is taken as the magnons' speed.", "The remaining notes are on the crystal's structure and ground state.", "The crystal's relaxation moved far from the starting structure.", "The magnetic order is undecided, since the lowest states are too close to rank with confidence.", "The gap depends on the order: in r²SCAN and on the same k-points, another state, with a net moment of 1.0 μB per formula unit, has a gap that is 0.19 eV narrower.", "Without a U, the gap in r²SCAN of a compound with moments on an open d shell can be several times too narrow.", "Spin–orbit coupling takes the ground state's largest spin moment from 0.48 to 0.17 μB."]}, "run_times": {"this_property": ["r²SCAN single point, 17 runs (spin-polarised): from 11 s (20 atoms, 72 k-points) to 49 s (40 atoms, 48 k-points) on 16 vCPUs (AMD EPYC), summing to 7.6 min.", "UppASD, classical Heisenberg Monte Carlo temperature scan with the model's ground state and spin waves (4 spins and 28 couplings per cell, supercells of some thousands of spins): 61 s on 16 vCPUs (AMD EPYC).", "Together these used 2.3 vCPU-hours."]}}